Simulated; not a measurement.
{"series": "In clusters on bare TiC(100)", "what_changes": "the number of atoms", "about": "These values are gathered from the members' own records, and the series may have further members that aren't given here. A pair of members is compared in the methods that have both. The methods disagree on it if two put it in opposite orders, each by more than any stated margin, and it's otherwise too close to tell if one is within that margin. Signs are counted likewise. A percentage is null where the mean size is within the margin. Agreement between methods doesn't show that they're right.", "quantities": [{"quantity": "binding of the last atom, against a lone adatom, in eV", "methods_and_checks": ["Slab DFT in our DFT code, on the lowest flat and heaped clusters that a search with learned potentials and DFT found. Each semilocal method relaxed those, and any hybrid's or VASP's values are single points. A positive binding is a gain. One that breaks or much stretches a bond of the slab counts as reacted, and is used only where no other was found, or where most clusters react. A cluster is heaped if an atom sits on top of others, or stands over 1.2 Å above one and clearly further from the slab, so an upright one counts. Any other is called flat, and can be tilted, puckered or even three-dimensional. Either may be a saddle. This method missed our own marks against measurements. In r²SCAN+rVV10, dimers' binding on metals had a median error of 47% (0.09 eV; always guessing the measured median gives 34%), too strong in 6 of 14, with the right sign in 10 of 11 changes over 0.1 eV. Lone atoms' binding, nearly all on metals, had a median error of 26% (0.53 eV; always guessing the measured median gives 15%), too strong in 21 of 26, with the right sign in 48 of 62 changes over 0.1 eV. Whether the flat cluster of six is the lower gave the observed wetting in 50 of 59 pairs, and wrongly said 'wets' in 9 and 'does not wet' in 0, while guessing that metals alone are wetted gets 50. No nitride, silica or passivated face was among these. The search can miss a form's lowest cluster, and the slab, its mesh or a sheet's cell can be too small. A search of twice the effort from another seed, on 25 random pairs whose surface mostly stays intact, ended over 0.1 eV lower for 8 of 129 structures and as much higher for 1 (by at most 1.2 eV, or 11% of that one's binding against free atoms). It found 6 forms that the first hadn't, and missed 3. With a denser mesh (and a metal one layer thicker) or a wider sheet, the binding per atom of 12 clusters of four against free atoms moved by at most 0.09 eV (2%). Heaped less flat moved by at most 0.11 eV (10% of its mean size), but for one case whose new search missed the lowest heap, by 2.0 eV."], "members": [{"member": "2 atoms", "r²SCAN+rVV10": 0.08, "RPBE": -0.01, "PBEsol": 0.17}, {"member": "3 atoms", "r²SCAN+rVV10": 0.52, "RPBE": 0.41, "PBEsol": 0.6}, {"member": "4 atoms", "r²SCAN+rVV10": 0.86, "RPBE": 0.48, "PBEsol": 0.89}, {"member": "5 atoms", "note": "Its own record lists doubts.", "r²SCAN+rVV10": 0.6, "RPBE": 0.51, "PBEsol": 0.63}, {"member": "6 atoms", "note": "Its own record lists doubts.", "r²SCAN+rVV10": 0.49, "RPBE": 0.37, "PBEsol": 0.48}], "agreement": {"margin": 0.05, "all methods": {"on_each_member's_sign": {"agree": 4, "disagree": 0, "too_close_to_tell": 1}, "on_each_pair's_order": {"agree": 7, "disagree": 0, "too_close_to_tell": 3}}, "RPBE against r²SCAN+rVV10": {"on_each_member's_sign": {"agree": 4, "disagree": 0, "too_close_to_tell": 1}, "on_each_pair's_order": {"agree": 8, "disagree": 0, "too_close_to_tell": 2}, "mean_difference": -0.158, "mean_absolute_difference_as_percent_of_the_mean_size": 31.0, "mean_absolute_difference_in_changes_between_members_as_percent_of_their_mean_size": 36.5}, "PBEsol against r²SCAN+rVV10": {"on_each_member's_sign": {"agree": 5, "disagree": 0}, "on_each_pair's_order": {"agree": 8, "disagree": 0, "too_close_to_tell": 2}, "mean_difference": 0.044, "mean_absolute_difference_as_percent_of_the_mean_size": 9.4, "mean_absolute_difference_in_changes_between_members_as_percent_of_their_mean_size": 15.0}}}, {"quantity": "heaped less flat, for the whole cluster (positive if flat is lower), in eV", "methods_and_checks": ["Slab DFT in our DFT code, on the lowest flat and heaped clusters that a search with learned potentials and DFT found. Each semilocal method relaxed those, and any hybrid's or VASP's values are single points. A positive binding is a gain. One that breaks or much stretches a bond of the slab counts as reacted, and is used only where no other was found, or where most clusters react. A cluster is heaped if an atom sits on top of others, or stands over 1.2 Å above one and clearly further from the slab, so an upright one counts. Any other is called flat, and can be tilted, puckered or even three-dimensional. Either may be a saddle. This method missed our own marks against measurements. In r²SCAN+rVV10, dimers' binding on metals had a median error of 47% (0.09 eV; always guessing the measured median gives 34%), too strong in 6 of 14, with the right sign in 10 of 11 changes over 0.1 eV. Lone atoms' binding, nearly all on metals, had a median error of 26% (0.53 eV; always guessing the measured median gives 15%), too strong in 21 of 26, with the right sign in 48 of 62 changes over 0.1 eV. Whether the flat cluster of six is the lower gave the observed wetting in 50 of 59 pairs, and wrongly said 'wets' in 9 and 'does not wet' in 0, while guessing that metals alone are wetted gets 50. No nitride, silica or passivated face was among these. The search can miss a form's lowest cluster, and the slab, its mesh or a sheet's cell can be too small. A search of twice the effort from another seed, on 25 random pairs whose surface mostly stays intact, ended over 0.1 eV lower for 8 of 129 structures and as much higher for 1 (by at most 1.2 eV, or 11% of that one's binding against free atoms). It found 6 forms that the first hadn't, and missed 3. With a denser mesh (and a metal one layer thicker) or a wider sheet, the binding per atom of 12 clusters of four against free atoms moved by at most 0.09 eV (2%). Heaped less flat moved by at most 0.11 eV (10% of its mean size), but for one case whose new search missed the lowest heap, by 2.0 eV."], "members": [{"member": "3 atoms", "r²SCAN+rVV10": 0.81, "RPBE": 0.64, "PBEsol": 0.76}, {"member": "4 atoms", "r²SCAN+rVV10": 0.88, "RPBE": 0.55, "PBEsol": 0.78}, {"member": "5 atoms", "note": "Its own record lists doubts.", "r²SCAN+rVV10": 0.48, "RPBE": 0.32, "PBEsol": 0.38}, {"member": "6 atoms", "note": "Its own record lists doubts.", "r²SCAN+rVV10": 0.27, "RPBE": 0.19, "PBEsol": 0.18}], "agreement": {"margin": 0.05, "all methods": {"on_each_member's_sign": {"agree": 4, "disagree": 0}, "on_each_pair's_order": {"agree": 5, "disagree": 1}}, "RPBE against r²SCAN+rVV10": {"on_each_member's_sign": {"agree": 4, "disagree": 0}, "on_each_pair's_order": {"agree": 5, "disagree": 1}, "mean_difference": -0.185, "mean_absolute_difference_as_percent_of_the_mean_size": 30.3, "mean_absolute_difference_in_changes_between_members_as_percent_of_their_mean_size": 35.2}, "PBEsol against r²SCAN+rVV10": {"on_each_member's_sign": {"agree": 4, "disagree": 0}, "on_each_pair's_order": {"agree": 5, "disagree": 0, "too_close_to_tell": 1}, "mean_difference": -0.085, "mean_absolute_difference_as_percent_of_the_mean_size": 13.9, "mean_absolute_difference_in_changes_between_members_as_percent_of_their_mean_size": 7.4}}}]}